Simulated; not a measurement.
{"material": "P-62m Pd₂Si(10-10) on Pmn2₁ Cu₂HgSiSe₄(110)", "family": "metals on semiconductors and insulators", "design": {"substrate": "Cu2HgSiSe4", "film": "Pd2Si", "fit": 1}, "method": "One abrupt interface between two stoichiometric slabs in vacuum, at 0 K, with the film strained to the substrate. Indices are on the axes of each space group's standard setting. Each crystal was relaxed beforehand in r²SCAN+rVV10 in VASP. The learned potential PET-MAD ranked its faces and endings, and with D3 chose the arrangement, and but for magnetic metals and some other magnets set the film's thinning and inner displacements and each slab's far face, which DFT holds as they are. r²SCAN+rVV10 in our DFT code (PAW, 480 eV, dipole correction) relaxed up to 6 Å on each side of the interface, and the same atoms of each slab alone, for up to three pairs of endings. The values are those of the pair with the highest work of separation less the cost of its two cuts, which is the potential's less what the bare slabs gain in DFT. Band edges are those of the unstrained bulk crystals in HSE06, plus any spin–orbit shift from r²SCAN in VASP, lined up by the atoms' potentials in each slab's middle, and followed to the interface along any field there.", "check_against_measurements": {"summary": "The barriers were compared with published measurements on 249 pairs, whatever face was measured and with a pair's two barriers related by its measured gap, and were 0.45 eV off for electrons and 0.53 for holes (root mean square), with the largest misses on wide gaps. Their differences between two substrates under one metal beat predicting none, though for electrons only narrowly without the gaps of over 5 eV, but those between two metals on one substrate didn't: they were 0.44 eV off against 0.38, though 70% of those measured at 0.2 eV or more had the right sign. The works were compared with those of 62 pairs, mostly from liquid drops on ceramics or glass and then raised by 28% (the median by which the solid metals' calculated surface energies exceed their liquids' measured surface tensions), and were 0.76 J/m² too high on average, most of all on nitrides, SiC and diamond, and their differences were worse than predicting none (1.04 against 0.54 J/m²). The dipole is unchecked. Where two metals' barriers were calculated to differ by 0.65 eV or more, the measured difference was typically a third of that, so a ranking of metals is the calculation's, and may not hold in real contacts. The 25 electron barriers that were calculated at 0.6 eV or less, with 1.5 eV or more for holes, were 0.5 eV too low on average. About a fifth of the library was added after this comparison: most of its magnets, ordered alloys and semimetals, every crystal of over 24 atoms, and those with Pr, Nd or a noble gas. Eleven electron barriers with those metals, seven of them Cr's, were then 0.77 eV off, or 0.43 without Cr on BN, which was 2.2 eV too low. Three more were stopped unfinished.", "properties": {"electron barrier": {"bar": "missed, with an error in a change of substrate of 0.63 eV, against a bar of 0.40 and 1.31 for predicting no change", "least_change_taken_as_resolved": "0.65 eV"}, "hole barrier": {"bar": "missed, with an error in a change of substrate of 0.80 eV, against a bar of 0.40 and 1.71 for predicting no change", "least_change_taken_as_resolved": "0.8 eV"}}, "failed": {"a barrier's change between two metals on one substrate": "an error of 0.44 eV, against a bar of 0.40 and 0.38 for predicting no change", "work of separation": "an error in a change of 1.04 J/m², against a bar of 0.45 and 0.54 for predicting no change"}}, "known_limit": "Against measurements of liquid metals on crystals with a gap, this method's works of separation did worse than predicting no change. They are those of ideal, clean faces, and can be many times the measured ones, above all on diamond, SiC and nitrides.", "warnings": ["Spin–orbit coupling may close or invert Cu₂HgSiSe₄'s gap, which these edges don't allow for, so they may be out by a few tenths of an eV.", "Nothing tests how far the two crystals would react in time, or whether this interface could be grown. Other faces, endings or oxygen contents can give very different values."], "caution": "Some of these results are doubtful; see the notes after them.", "substrate": {"formula": "Cu2HgSiSe4", "space_group": "Pmn2_1", "lattice_lengths_A": [8.003, 6.772, 6.574], "face": "(110)", "cells_in_the_ending": 1, "outer_planes_before_relaxing": "HgSe, CuSe at 0.4 Å, CuSe at 1.3 Å, SiSe at 1.8 Å", "on_the_relaxed_bare_face": "each element's outermost atom lies at a depth of 0.0 Å for Se, 0.7 Å for Hg, 1.1 Å for Cu and 1.7 Å for Si", "hse06_gap_eV": 1.04, "r2scan_rvv10_gap_without_spin_orbit_coupling_eV": 0.31, "spin_orbit_coupling_included": true, "bare_ionisation_energy_eV": 5.37, "bare_electron_affinity_eV": 4.33}, "film": {"formula": "Pd2Si", "space_group": "P-62m", "lattice_lengths_A": [6.466, 6.466, 3.492], "face": "(10-10)", "cells_in_the_ending": 1, "outer_planes_before_relaxing": "Pd, Si at 0.3 Å, Pd at 0.7 Å, Pd₂Si at 2.2 Å", "on_the_relaxed_bare_face": "each element's outermost atom lies at a depth of 0.0 Å for Pd and 0.3 Å for Si", "note": "The lattice lengths are the unstrained crystal's, and the bare levels the strained film's.", "bare_work_function_eV": 4.75}, "fit": "3 cells of Pd₂Si(10-10) on 1 of Cu₂HgSiSe₄(110), with [1-210] along [001], in 68.9 Å² and 161 atoms; the film is strained by +1.7% and +0.1% in the plane and −1.0% along its normal", "values": {"electron_barrier_eV": 0.42, "hole_barrier_eV": 0.62, "work_of_separation_J_per_m2": 1.07, "shortest_distance_across_A": 2.41, "interface_dipole_eV": -0.0}, "standard_errors": {}, "definitions": {"electron_barrier_eV": "The substrate's conduction edge less the Fermi level.", "hole_barrier_eV": "The Fermi level less the substrate's valence edge.", "work_of_separation_J_per_m2": "The energy to part the interface into two relaxed slabs, with the film still strained.", "shortest_distance_across_A": "The shortest distance between an atom of the substrate and one of the film.", "interface_dipole_eV": "How far joining raises the film's levels against the substrate's, from where a common vacuum level puts them."}, "search": ["the learned potential PET-MAD, with D3's dispersion, relaxed 48 placings of 3 pairs of endings, and has a work of separation of 1.21 J/m² for this one", "Cu₂HgSiSe₄ ends, before relaxing and in one cell of its face, in HgSe, CuSe at 0.4 Å, CuSe at 1.3 Å, SiSe at 1.8 Å", "Pd₂Si ends, before relaxing and in one cell of its face, in Pd, Si at 0.3 Å, Pd at 0.7 Å, Pd₂Si at 2.2 Å"], "other_endings": ["in the same DFT with Pd₂Si ending in Pd, Si at 0.4 Å, Pd at 0.7 Å, Pd at 1.9 Å, which ranks 0.04 J/m² behind: electron barrier 0.28 eV, hole barrier 0.76 eV, dipole +0.06 eV and work of separation 1.17 J/m², with a bare work function of 4.67 eV for Pd₂Si and Si–Cu nearest across (its joined cell's furthest atom, of Cu, moved 1.17 Å)", "in the same DFT with Pd₂Si ending in Pd₂Si, Pd at 1.5 Å, Si at 1.9 Å, Pd at 2.2 Å, which ranks 0.21 J/m² behind: electron barrier 0.24 eV, hole barrier 0.80 eV, dipole +0.14 eV and work of separation 1.00 J/m², with a bare work function of 4.71 eV for Pd₂Si and Si–Cu nearest across (its joined cell's furthest atom, of Hg, moved 0.86 Å; less sure, for charge in r²SCAN's own bands and the start of a reaction or of mixing)"], "bonding": "shortest distance across 2.41 Å (Si–Cu, the film's atom first); contacts within 1.17 times their covalent radii and 0.7 Å of both atoms' shortest: Si–Cu 4.4 per nm² at 2.41–2.43 Å, Pd–Se 5.8 per nm² at 2.55–2.85 Å, Pd–Cu 8.7 per nm² at 2.57–3.09 Å, Si–Se 1.5 per nm² at 2.69 Å, Pd–Hg 4.4 per nm² at 2.71–2.78 Å", "structure": {"cell_A": [[6.574, 0.0, 0.0], [0.0, 10.484, 0.0], [0.0, 0.0, 56.0]], "symbols": "Hg Se Cu Se Cu Se Si Se Se Si Se Cu Se Cu Se Hg Hg Se Cu Se Cu Se Si Se Se Si Se Cu Se Cu Se Hg Hg Se Cu Se Cu Se Si Se Se Si Se Cu Se Cu Se Hg Hg Se Cu Se Cu Se Si Se Se Si Se Cu Se Cu Se Hg Hg Se Cu Se Cu Se Si Se Se Si Se Cu Se Cu Se Hg Pd Si Pd Pd Pd Si Pd Si Pd Pd Si Pd Pd Pd Si Pd Si Pd Pd Si Pd Pd Pd Si Pd Si Pd Pd Si Pd Pd Pd Si Pd Si Pd Pd Si Pd Pd Pd Si Pd Si Pd Pd Si Pd Pd Pd Si Pd Si Pd Pd Si Pd Pd Pd Si Pd Si Pd Pd Si Pd Pd Pd Si Pd Si Pd Pd Si Pd Pd Pd Si Pd Si Pd", "substrate_atoms": 80, "positions_from_the_learned_potential_A": [[6.31, 10.17, 7.95], [3.85, 9.75, 7.3], [3.16, 1.23, 8.38], [0.99, 1.95, 7.81], [6.24, 6.21, 9.19], [4.08, 6.26, 8.4], [3.35, 8.3, 9.0], [1.03, 8.16, 9.08], [4.4, 2.77, 9.63], [0.1, 2.55, 9.83], [1.03, 4.6, 10.19], [3.46, 4.91, 10.24], [4.19, 9.03, 11.03], [0.02, 9.26, 10.97], [0.64, 1.05, 11.5], [3.31, 1.07, 11.44], [6.56, 5.49, 12.49], [3.91, 5.48, 12.5], [3.29, 7.77, 12.88], [0.91, 8.0, 12.91], [0.01, 1.87, 13.65], [4.2, 1.94, 13.88], [3.34, 4.05, 14.2], [1.05, 3.91, 14.36], [4.33, 8.8, 14.77], [0.05, 8.66, 14.93], [0.91, 0.29, 15.25], [3.29, 0.35, 15.48], [4.2, 4.71, 16.22], [0.01, 4.94, 16.25], [0.62, 7.23, 16.63], [3.28, 7.22, 16.64], [6.56, 1.12, 17.66], [3.91, 1.11, 17.67], [3.29, 3.39, 18.05], [0.91, 3.63, 18.08], [0.01, 7.98, 18.82], [4.2, 8.05, 19.05], [3.34, 10.15, 19.37], [1.05, 10.01, 19.53], [4.33, 4.43, 19.94], [0.05, 4.29, 20.1], [0.91, 6.4, 20.42], [3.29, 6.46, 20.65], [4.2, 0.33, 21.39], [0.01, 0.57, 21.42], [0.62, 2.85, 21.8], [3.28, 2.84, 21.81], [6.56, 7.23, 22.83], [3.91, 7.22, 22.84], [3.29, 9.5, 23.22], [0.91, 9.74, 23.25], [0.01, 3.61, 23.99], [4.2, 3.67, 24.22], [3.34, 5.78, 24.54], [1.05, 5.64, 24.7], [4.33, 0.06, 25.11], [0.05, 10.4, 25.27], [0.91, 2.02, 25.59], [3.29, 2.09, 25.82], [4.2, 6.44, 26.56], [0.01, 6.68, 26.59], [0.63, 8.97, 26.99], [3.29, 8.95, 26.98], [0.04, 2.8, 28.04], [3.95, 2.8, 28.03], [3.34, 5.11, 28.44], [0.94, 5.37, 28.32], [6.54, 9.71, 29.22], [4.16, 9.58, 29.4], [3.45, 1.21, 29.64], [1.15, 1.21, 29.9], [4.31, 6.25, 30.3], [0.01, 6.13, 30.26], [0.75, 8.15, 30.98], [2.51, 7.82, 32.64], [4.49, 1.64, 31.66], [0.37, 2.38, 31.84], [1.12, 4.64, 31.63], [4.1, 4.33, 32.08], [6.47, 4.29, 48.7], [1.51, 6.04, 48.44], [3.93, 6.04, 48.23], [2.19, 4.29, 46.74], [6.45, 6.04, 46.59], [4.75, 4.29, 46.8], [3.86, 6.04, 45.27], [1.49, 6.04, 44.86], [5.94, 4.29, 44.47], [2.72, 4.29, 43.39], [4.74, 6.04, 43.04], [0.57, 6.04, 42.66], [5.42, 4.28, 41.2], [3.18, 6.03, 41.2], [1.45, 4.29, 41.2], [0.57, 6.04, 39.73], [4.74, 6.04, 39.36], [2.72, 4.29, 39.01], [5.96, 4.32, 37.89], [1.47, 6.05, 37.51], [3.85, 6.05, 37.1], [2.12, 4.29, 35.64], [6.45, 6.13, 35.73], [4.75, 4.31, 35.64], [3.87, 6.07, 34.17], [1.45, 6.02, 33.88], [6.34, 4.23, 33.76], [6.47, 7.78, 48.7], [1.51, 9.53, 48.44], [3.93, 9.53, 48.23], [2.19, 7.79, 46.74], [6.45, 9.53, 46.59], [4.75, 7.78, 46.8], [3.86, 9.53, 45.27], [1.49, 9.54, 44.86], [5.94, 7.78, 44.47], [2.72, 7.79, 43.39], [4.74, 9.53, 43.04], [0.57, 9.53, 42.66], [5.42, 7.77, 41.2], [3.18, 9.53, 41.2], [1.45, 7.78, 41.2], [0.57, 9.53, 39.73], [4.74, 9.53, 39.36], [2.72, 7.79, 39.01], [5.93, 7.78, 37.93], [1.48, 9.48, 37.55], [3.87, 9.5, 37.13], [2.17, 7.82, 35.67], [6.46, 9.51, 35.79], [4.73, 7.82, 35.56], [3.92, 9.54, 34.11], [1.5, 9.59, 33.95], [6.39, 7.87, 33.5], [6.47, 0.8, 48.7], [1.51, 2.54, 48.44], [3.93, 2.54, 48.23], [2.19, 0.8, 46.74], [6.45, 2.54, 46.59], [4.75, 0.8, 46.8], [3.86, 2.54, 45.27], [1.49, 2.55, 44.86], [5.94, 0.79, 44.47], [2.72, 0.8, 43.39], [4.74, 2.54, 43.04], [0.57, 2.54, 42.66], [5.42, 0.78, 41.2], [3.18, 2.54, 41.2], [1.45, 0.79, 41.2], [0.57, 2.54, 39.73], [4.74, 2.54, 39.36], [2.72, 0.8, 39.01], [5.91, 0.78, 37.95], [1.48, 2.55, 37.55], [3.85, 2.57, 37.11], [2.19, 0.76, 35.75], [6.42, 2.48, 35.83], [4.72, 0.76, 35.67], [3.85, 2.52, 34.17], [1.44, 2.38, 34.02], [6.32, 0.68, 33.64]], "relaxed_positions_A": [[6.31, 10.17, 7.95], [3.85, 9.75, 7.3], [3.16, 1.23, 8.38], [0.99, 1.95, 7.81], [6.24, 6.21, 9.19], [4.08, 6.26, 8.4], [3.35, 8.3, 9.0], [1.03, 8.16, 9.08], [4.4, 2.77, 9.63], [0.1, 2.55, 9.83], [1.03, 4.6, 10.19], [3.46, 4.91, 10.24], [4.19, 9.03, 11.03], [0.02, 9.26, 10.97], [0.64, 1.05, 11.5], [3.31, 1.07, 11.44], [6.56, 5.49, 12.49], [3.91, 5.48, 12.5], [3.29, 7.77, 12.88], [0.91, 8.0, 12.91], [0.01, 1.87, 13.65], [4.2, 1.94, 13.88], [3.34, 4.05, 14.2], [1.05, 3.91, 14.36], [4.33, 8.8, 14.77], [0.05, 8.66, 14.93], [0.91, 0.29, 15.25], [3.29, 0.35, 15.48], [4.2, 4.71, 16.22], [0.01, 4.94, 16.25], [0.62, 7.23, 16.63], [3.28, 7.22, 16.64], [6.56, 1.12, 17.66], [3.91, 1.11, 17.67], [3.29, 3.39, 18.05], [0.91, 3.63, 18.08], [0.01, 7.98, 18.82], [4.2, 8.05, 19.05], [3.34, 10.15, 19.37], [1.05, 10.01, 19.53], [4.33, 4.43, 19.94], [0.05, 4.29, 20.1], [0.91, 6.4, 20.42], [3.29, 6.46, 20.65], [4.2, 0.33, 21.39], [0.01, 0.57, 21.42], [0.62, 2.85, 21.8], [3.28, 2.84, 21.81], [6.56, 7.23, 22.83], [3.91, 7.22, 22.84], [3.29, 9.5, 23.22], [0.91, 9.74, 23.25], [0.01, 3.61, 23.99], [4.2, 3.67, 24.22], [3.34, 5.78, 24.54], [1.05, 5.64, 24.7], [4.33, 0.06, 25.11], [0.05, 10.4, 25.27], [0.91, 2.02, 25.59], [3.29, 2.09, 25.82], [4.2, 6.44, 26.56], [0.01, 6.68, 26.59], [0.63, 8.97, 26.99], [3.3, 8.96, 26.99], [0.06, 2.8, 28.04], [3.97, 2.8, 28.02], [3.34, 5.1, 28.4], [0.94, 5.37, 28.3], [6.56, 9.74, 29.2], [4.18, 9.6, 29.39], [3.47, 1.24, 29.65], [1.16, 1.23, 29.92], [4.31, 6.21, 30.26], [0.01, 6.13, 30.24], [0.72, 8.16, 30.99], [2.45, 7.81, 32.64], [4.55, 1.67, 31.67], [0.37, 2.39, 31.86], [1.12, 4.66, 31.62], [4.09, 4.38, 32.14], [6.46, 4.27, 48.74], [1.5, 6.02, 48.48], [3.92, 6.02, 48.27], [2.18, 4.27, 46.78], [6.44, 6.02, 46.63], [4.73, 4.27, 46.84], [3.85, 6.02, 45.31], [1.47, 6.02, 44.9], [5.93, 4.27, 44.51], [2.7, 4.27, 43.42], [4.73, 6.02, 43.08], [0.56, 6.02, 42.7], [5.4, 4.26, 41.23], [3.17, 6.01, 41.24], [1.44, 4.27, 41.23], [0.56, 6.02, 39.77], [4.73, 6.02, 39.39], [2.71, 4.27, 39.05], [5.91, 4.29, 37.94], [1.46, 6.03, 37.56], [3.83, 6.02, 37.13], [2.12, 4.27, 35.63], [6.44, 6.07, 35.76], [4.72, 4.29, 35.65], [3.84, 6.11, 34.2], [1.45, 6.02, 33.92], [6.35, 4.22, 33.74], [6.46, 7.76, 48.74], [1.5, 9.51, 48.48], [3.92, 9.51, 48.27], [2.18, 7.77, 46.78], [6.44, 9.51, 46.63], [4.73, 7.77, 46.84], [3.85, 9.51, 45.31], [1.47, 9.52, 44.9], [5.93, 7.76, 44.51], [2.7, 7.77, 43.42], [4.73, 9.51, 43.08], [0.56, 9.51, 42.7], [5.4, 7.75, 41.23], [3.17, 9.51, 41.24], [1.44, 7.76, 41.23], [0.56, 9.51, 39.77], [4.73, 9.51, 39.39], [2.71, 7.77, 39.05], [5.9, 7.75, 37.96], [1.47, 9.46, 37.59], [3.84, 9.49, 37.16], [2.14, 7.8, 35.71], [6.45, 9.51, 35.84], [4.76, 7.79, 35.65], [3.9, 9.46, 34.17], [1.5, 9.59, 34.0], [6.41, 7.86, 33.56], [6.46, 0.78, 48.74], [1.5, 2.52, 48.48], [3.92, 2.52, 48.27], [2.18, 0.78, 46.78], [6.44, 2.52, 46.63], [4.73, 0.78, 46.84], [3.85, 2.52, 45.31], [1.47, 2.53, 44.9], [5.93, 0.77, 44.51], [2.7, 0.78, 43.42], [4.73, 2.52, 43.08], [0.56, 2.52, 42.7], [5.4, 0.76, 41.23], [3.17, 2.52, 41.24], [1.44, 0.77, 41.23], [0.56, 2.52, 39.77], [4.73, 2.52, 39.39], [2.71, 0.78, 39.05], [5.84, 0.78, 37.99], [1.46, 2.53, 37.59], [3.83, 2.56, 37.12], [2.18, 0.76, 35.78], [6.42, 2.48, 35.84], [4.71, 0.75, 35.68], [3.83, 2.51, 34.16], [1.43, 2.37, 34.03], [6.31, 0.67, 33.67]], "largest_force_eV_per_A": 0.015}, "notes_on_the_results": {"warnings": ["The joined cell has rearranged, moving an atom of Cu in Cu₂HgSiSe₄ by 1.9 Å, and another search could end elsewhere.", "The crystals have begun to react or mix, and the values include that. These atoms have lost at least half of their shortest bonds to their own crystal, and are bonded to the other: 1 Cu of Cu₂HgSiSe₄ (from Se to Si)."]}, "run_times": ["structure search with the learned potential PET-MAD and D3 (161 atoms): 390 s on 16 vCPUs (AMD EPYC).", "r²SCAN+rVV10 potentials and edges of a bulk crystal in our DFT code (16 atoms): 11 s on 16 vCPUs (AMD EPYC).", "HSE06 band edges of a bulk crystal in our DFT code (16 atoms): 12 s on 16 vCPUs (AMD EPYC).", "r²SCAN+rVV10 relaxation of a slab in our DFT code, 7 runs (80 to 161 atoms): 185 to 2,245 s each on 16 vCPUs (Intel Xeon).", "r²SCAN+rVV10 single point of a slab in our DFT code, 3 runs (161 atoms): 401 to 534 s each on 60 vCPUs (AMD EPYC, Intel Xeon).", "r²SCAN+rVV10 single point of a slab in our DFT code, 4 runs (80 to 81 atoms): 133 to 315 s each on 16 vCPUs (AMD EPYC, Intel Xeon)."]}